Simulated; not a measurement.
{"material": "amorphous Si₅₂La₄₃Ti₅ oxynitride with 38% N", "family": "silicate, aluminate and oxynitride glasses", "design": {"Al": 0, "Mg": 0, "Sr": 0, "La": 43, "Y": 0, "Sc": 0, "Ta": 0, "Ti": 5, "nitrogen": 38}, "nominal_atomic_percent": {"Si": 20.8, "La": 17.2, "Ti": 2.0, "O": 37.2, "N": 22.8}, "method": "One small cell of this glass, which a learned potential quenched from the melt. r²SCAN in the DFT code relaxed the atoms without spin, in a cell whose volume the potential had set, and HSE06 was run on the result. A gap lies between a cell's highest filled and lowest empty levels at Γ, so tail and defect states count. The formation energy is from the elements' crystals and O₂ and N₂ molecules, with no correction. The quench is many orders of magnitude faster than any real melt's, and the glass has no hydrogen or pores, so a deposited film may be denser or lighter. This composition may crystallise, unmix or lose nitrogen when it is really melted.", "check_against_measurements": "None of these values has been checked against measurements.", "atoms_in_the_cell": {"La": 14, "N": 18, "O": 30, "Si": 16, "Ti": 2}, "shows_crystalline_order": false, "formation_energy_ev_per_atom": -2.575, "r2scan_gap_ev": 2.458, "hse06_gap_ev": 3.401, "relaxation": {"converged": true, "steps": 8, "energy_change_ev": -0.189, "largest_force_left_ev_per_angstrom": 0.056}, "structure_from_the_learned_potential": {"cubic_cell_side_angstrom": 10.438, "positions_angstrom": {"La": [[7.526, 10.108, 5.981], [2.461, 0.586, 2.775], [0.952, 9.326, 6.373], [8.325, 3.864, 5.561], [10.067, 6.78, 3.576], [9.326, 6.407, 10.169], [1.753, 2.519, 6.914], [8.723, 2.23, 8.655], [2.268, 8.051, 9.996], [5.833, 5.86, 8.66], [5.772, 10.085, 10.116], [8.835, 3.162, 1.969], [6.709, 7.054, 2.165], [4.914, 3.75, 4.397]], "N": [[3.569, 8.86, 3.285], [3.444, 5.742, 9.567], [10.415, 9.484, 9.985], [8.151, 0.598, 3.493], [4.944, 9.861, 6.725], [7.242, 1.909, 6.696], [2.937, 5.414, 4.092], [2.282, 4.266, 1.4], [4.347, 7.036, 6.173], [4.303, 1.66, 10.113], [0.22, 0.024, 2.3], [6.624, 2.001, 1.071], [5.04, 0.691, 4.188], [6.194, 8.464, 4.368], [1.783, 3.652, 8.991], [9.287, 8.14, 7.729], [1.457, 1.648, 0.461], [6.212, 3.219, 8.928]], "O": [[2.63, 2.828, 3.766], [10.169, 3.981, 0.206], [0.362, 4.302, 3.464], [9.788, 0.268, 7.539], [8.547, 5.59, 2.056], [8.73, 8.436, 2.394], [2.264, 0.776, 8.4], [1.387, 7.28, 1.968], [5.947, 4.245, 6.502], [5.023, 4.208, 0.742], [9.259, 1.398, 0.362], [3.042, 10.024, 0.358], [7.048, 6.972, 10.34], [2.385, 5.255, 6.899], [4.841, 8.183, 8.808], [4.052, 6.453, 1.632], [8.325, 5.571, 8.106], [5.84, 9.792, 2.07], [9.165, 6.183, 5.681], [9.996, 3.066, 6.795], [6.94, 7.205, 6.617], [2.639, 0.554, 5.494], [0.926, 6.305, 8.959], [7.782, 10.155, 8.924], [6.948, 3.033, 3.625], [1.712, 7.353, 5.096], [4.491, 2.154, 6.539], [6.117, 5.835, 4.327], [2.607, 8.378, 7.625], [9.762, 9.173, 4.614]], "Si": [[4.272, 0.624, 5.783], [0.083, 0.402, 0.631], [5.937, 2.784, 7.302], [9.306, 9.554, 8.677], [2.122, 5.248, 8.606], [3.644, 5.122, 0.698], [8.54, 6.816, 7.049], [1.282, 3.39, 0.149], [4.213, 8.466, 7.308], [5.51, 2.762, 10.432], [5.125, 9.468, 3.552], [2.823, 6.277, 5.645], [1.967, 4.208, 3.165], [2.787, 1.004, 9.919], [9.301, 9.819, 3.129], [5.872, 7.118, 5.313]], "Ti": [[6.582, 1.227, 2.824], [2.876, 7.195, 2.96]]}}, "structure_relaxed_by_dft": {"cubic_cell_side_angstrom": 10.438, "positions_angstrom": {"La": [[7.5, 10.118, 5.979], [2.534, 0.622, 2.655], [0.96, 9.345, 6.378], [8.314, 3.863, 5.585], [10.071, 6.773, 3.593], [9.32, 6.403, 10.187], [1.733, 2.546, 6.894], [8.671, 2.242, 8.688], [2.261, 8.021, 10.053], [5.826, 5.838, 8.649], [5.726, 10.12, 10.111], [8.93, 3.107, 2.046], [6.713, 7.005, 2.184], [4.917, 3.74, 4.401]], "N": [[3.577, 8.876, 3.224], [3.451, 5.734, 9.559], [10.409, 9.472, 9.967], [8.181, 0.59, 3.424], [4.92, 9.868, 6.751], [7.238, 1.929, 6.702], [2.954, 5.397, 4.093], [2.289, 4.288, 1.381], [4.336, 7.047, 6.168], [4.25, 1.712, 10.266], [0.252, 0.02, 2.265], [6.64, 2.007, 1.078], [5.059, 0.676, 4.221], [6.202, 8.448, 4.36], [1.761, 3.661, 8.982], [9.261, 8.142, 7.725], [1.416, 1.651, 0.417], [6.155, 3.173, 8.932]], "O": [[2.683, 2.816, 3.693], [10.171, 3.988, 0.257], [0.392, 4.246, 3.442], [9.774, 0.274, 7.529], [8.568, 5.575, 2.118], [8.756, 8.409, 2.38], [2.294, 0.86, 8.356], [1.399, 7.29, 2.011], [5.9, 4.248, 6.532], [5.066, 4.264, 0.765], [9.236, 1.394, 0.375], [3.049, 10.025, 0.236], [7.064, 6.843, 10.358], [2.385, 5.276, 6.912], [4.895, 8.157, 8.795], [4.047, 6.461, 1.642], [8.315, 5.553, 8.091], [5.837, 9.824, 2.08], [9.141, 6.195, 5.674], [9.964, 3.042, 6.784], [6.925, 7.192, 6.623], [2.614, 0.547, 5.483], [0.927, 6.316, 8.971], [7.769, 10.151, 8.949], [6.938, 3.026, 3.63], [1.745, 7.36, 5.078], [4.466, 2.154, 6.522], [6.124, 5.824, 4.343], [2.61, 8.405, 7.663], [9.799, 9.206, 4.588]], "Si": [[4.241, 0.614, 5.784], [0.064, 0.405, 0.602], [5.905, 2.771, 7.294], [9.291, 9.558, 8.666], [2.112, 5.259, 8.61], [3.655, 5.135, 0.697], [8.532, 6.813, 7.048], [1.28, 3.399, 0.144], [4.208, 8.46, 7.334], [5.506, 2.786, 0.044], [5.133, 9.473, 3.56], [2.832, 6.265, 5.639], [1.998, 4.2, 3.151], [2.768, 1.046, 9.889], [9.34, 9.804, 3.093], [5.868, 7.107, 5.32]], "Ti": [[6.585, 1.232, 2.811], [2.881, 7.212, 2.995]]}}, "run_times": ["a learned potential's quench at 7 K/ps in LAMMPS, 4 melts to a run, 4 runs (400 atoms): 3,237 to 3,742 s each on 4 vCPUs (AMD EPYC).", "a learned potential's quench of 6 small cells in LAMMPS (80 atoms): 236 s on 4 vCPUs (AMD EPYC).", "r²SCAN relaxation, 6 runs (80 atoms): 50 to 108 s each on 16 vCPUs (AMD EPYC, Intel Xeon).", "r²SCAN single point, 6 runs (80 atoms): 6 to 16 s each on 16 vCPUs (AMD EPYC, Intel Xeon).", "HSE06 single point, 6 runs (80 atoms): 25 to 45 s each on 16 vCPUs (Intel Xeon)."]}